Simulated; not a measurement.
{"material": "amorphous Si₇₂Mg₁₄Ti₈Sc₆ oxynitride with 23% N", "family": "silicate, aluminate and oxynitride glasses", "design": {"Al": 0, "Mg": 14, "Sr": 0, "La": 0, "Y": 0, "Sc": 6, "Ta": 0, "Ti": 8, "nitrogen": 23}, "nominal_atomic_percent": {"Si": 27.26, "Mg": 5.3, "Ti": 3.03, "Sc": 2.27, "O": 47.85, "N": 14.29}, "method": "One small cell of this glass, which a learned potential quenched from the melt. r²SCAN in the DFT code relaxed the atoms without spin, in a cell whose volume the potential had set, and HSE06 was run on the result. A gap lies between a cell's highest filled and lowest empty levels at Γ, so tail and defect states count. The formation energy is from the elements' crystals and O₂ and N₂ molecules, with no correction. The quench is many orders of magnitude faster than any real melt's, and the glass has no hydrogen or pores, so a deposited film may be denser or lighter. This composition may crystallise, unmix or lose nitrogen when it is really melted.", "check_against_measurements": "None of these values has been checked against measurements.", "atoms_in_the_cell": {"Mg": 5, "N": 12, "O": 40, "Sc": 2, "Si": 23, "Ti": 2}, "shows_crystalline_order": false, "formation_energy_ev_per_atom": -2.48, "r2scan_gap_ev": 1.226, "hse06_gap_ev": 2.379, "relaxation": {"converged": true, "steps": 6, "energy_change_ev": -0.152, "largest_force_left_ev_per_angstrom": 0.057}, "structure_from_the_learned_potential": {"cubic_cell_side_angstrom": 10.308, "positions_angstrom": {"Mg": [[5.89, 1.665, 7.087], [9.993, 5.884, 7.584], [1.915, 2.347, 3.11], [1.268, 7.298, 5.104], [4.18, 6.849, 6.216]], "N": [[2.717, 3.733, 7.482], [5.169, 2.557, 8.698], [4.463, 7.405, 0.0], [0.537, 1.004, 2.654], [5.724, 0.301, 1.824], [6.578, 7.872, 1.766], [4.761, 0.152, 5.642], [0.302, 4.505, 8.975], [3.814, 8.635, 2.327], [5.011, 6.178, 7.843], [7.622, 10.022, 10.17], [7.879, 3.569, 8.991]], "O": [[0.038, 7.569, 9.08], [3.12, 0.985, 7.928], [7.938, 2.393, 2.459], [3.778, 2.497, 5.345], [6.103, 2.828, 0.91], [7.681, 5.701, 7.2], [1.126, 2.94, 5.01], [9.458, 3.823, 1.038], [4.701, 6.063, 2.526], [6.873, 3.115, 6.397], [2.939, 5.373, 9.543], [1.715, 0.308, 5.189], [9.101, 9.631, 7.893], [7.742, 5.329, 2.289], [2.304, 6.589, 3.348], [0.025, 7.61, 6.592], [6.654, 10.11, 7.408], [2.852, 8.212, 6.047], [2.441, 2.744, 9.68], [3.069, 0.383, 0.634], [10.098, 1.892, 9.826], [7.099, 9.615, 4.738], [9.469, 4.153, 3.767], [9.164, 7.309, 1.1], [9.629, 9.79, 4.634], [3.52, 0.946, 3.179], [5.722, 2.143, 3.674], [5.598, 4.926, 10.037], [9.328, 4.004, 6.493], [0.977, 5.337, 5.55], [7.293, 7.852, 8.508], [6.019, 7.821, 6.204], [1.475, 7.551, 1.086], [1.257, 8.741, 3.472], [3.823, 5.387, 5.001], [2.893, 3.993, 3.103], [0.225, 9.645, 0.304], [8.194, 9.868, 2.397], [1.39, 9.606, 7.929], [8.488, 7.558, 3.617]], "Sc": [[9.456, 0.867, 1.22], [1.635, 0.671, 9.62]], "Si": [[1.946, 4.238, 8.976], [6.338, 1.901, 2.189], [6.187, 3.457, 9.698], [3.547, 2.497, 8.406], [9.52, 3.455, 9.726], [8.609, 3.938, 2.403], [6.497, 6.822, 7.545], [7.829, 4.002, 7.259], [0.112, 8.021, 0.354], [0.713, 10.264, 3.914], [4.009, 10.292, 1.865], [4.508, 1.379, 4.446], [10.28, 4.087, 5.166], [7.653, 9.446, 8.621], [7.97, 6.941, 2.161], [6.929, 9.503, 1.278], [8.368, 9.163, 3.886], [3.49, 5.437, 3.37], [4.485, 6.009, 9.446], [0.075, 8.656, 7.805], [6.093, 9.455, 5.964], [2.259, 7.961, 2.434], [4.903, 7.419, 1.56]], "Ti": [[2.769, 9.976, 6.48], [2.678, 3.925, 5.643]]}}, "structure_relaxed_by_dft": {"cubic_cell_side_angstrom": 10.308, "positions_angstrom": {"Mg": [[5.95, 1.679, 7.084], [9.967, 5.872, 7.57], [1.917, 2.376, 3.128], [1.261, 7.271, 5.076], [4.186, 6.862, 6.217]], "N": [[2.723, 3.739, 7.468], [5.181, 2.556, 8.679], [4.464, 7.377, 0.028], [0.519, 1.047, 2.673], [5.734, 0.312, 1.823], [6.591, 7.885, 1.763], [4.779, 0.169, 5.657], [0.301, 4.493, 8.966], [3.84, 8.624, 2.357], [4.999, 6.193, 7.846], [7.642, 10.047, 10.175], [7.885, 3.543, 8.955]], "O": [[0.053, 7.55, 9.094], [3.095, 0.993, 7.943], [7.913, 2.401, 2.496], [3.722, 2.477, 5.298], [6.119, 2.822, 0.891], [7.69, 5.717, 7.227], [1.083, 2.919, 5.005], [9.421, 3.783, 1.028], [4.713, 6.057, 2.562], [6.843, 3.166, 6.356], [2.94, 5.362, 9.527], [1.701, 0.295, 5.199], [9.112, 9.605, 7.909], [7.746, 5.339, 2.282], [2.298, 6.599, 3.349], [0.054, 7.593, 6.606], [6.677, 10.119, 7.412], [2.846, 8.243, 6.032], [2.453, 2.753, 9.672], [3.071, 0.346, 0.648], [10.124, 1.887, 9.824], [7.107, 9.638, 4.737], [9.466, 4.151, 3.748], [9.181, 7.326, 1.118], [9.636, 9.782, 4.636], [3.506, 0.931, 3.17], [5.686, 2.17, 3.667], [5.614, 4.924, 10.021], [9.312, 4.021, 6.479], [0.964, 5.318, 5.529], [7.267, 7.857, 8.543], [6.025, 7.838, 6.21], [1.492, 7.553, 1.087], [1.269, 8.76, 3.46], [3.765, 5.401, 5.028], [2.865, 4.02, 3.087], [0.233, 9.644, 0.292], [8.223, 9.859, 2.389], [1.396, 9.586, 7.932], [8.494, 7.559, 3.629]], "Sc": [[9.467, 0.852, 1.193], [1.672, 0.672, 9.622]], "Si": [[1.943, 4.236, 8.976], [6.329, 1.92, 2.192], [6.188, 3.457, 9.686], [3.567, 2.493, 8.404], [9.512, 3.438, 9.701], [8.591, 3.938, 2.397], [6.486, 6.829, 7.571], [7.813, 4.018, 7.235], [0.131, 8.021, 0.361], [0.705, 10.268, 3.898], [4.026, 10.266, 1.877], [4.496, 1.359, 4.435], [10.267, 4.073, 5.151], [7.662, 9.439, 8.639], [7.975, 6.952, 2.162], [6.94, 9.511, 1.275], [8.368, 9.166, 3.884], [3.485, 5.437, 3.394], [4.487, 6.005, 9.447], [0.084, 8.634, 7.826], [6.113, 9.462, 5.976], [2.276, 7.964, 2.432], [4.916, 7.401, 1.576]], "Ti": [[2.736, 9.976, 6.492], [2.654, 3.903, 5.649]]}}, "run_times": ["a learned potential's quench at 7 K/ps in LAMMPS, 4 melts to a run, 4 runs (399 to 401 atoms): 4,587 to 5,388 s each on 4 vCPUs (AMD EPYC).", "a learned potential's quench of 6 small cells in LAMMPS (82 atoms): 259 s on 4 vCPUs (AMD EPYC).", "r²SCAN relaxation, 6 runs (79 to 84 atoms): 19 to 94 s each on 16 vCPUs (AMD EPYC, Intel Xeon).", "r²SCAN single point, 6 runs (79 to 84 atoms): 5 to 20 s each on 16 vCPUs (AMD EPYC, Intel Xeon).", "HSE06 single point, 6 runs (79 to 84 atoms): 12 to 35 s each on 16 vCPUs (AMD EPYC, Intel Xeon)."]}